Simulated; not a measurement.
{"material": "P6₃/mmc WS₂(0001) on Pc Ag₂ZnSiS₄(010)", "family": "junctions of semiconductors and insulators", "design": {"substrate": "Ag2ZnSiS4", "film": "WS2", "fit": 1}, "method": "One abrupt interface between two stoichiometric slabs in vacuum, at 0 K, with the film strained to the substrate. Each crystal was relaxed beforehand in r²SCAN+rVV10 in VASP. The learned potential PET-MAD ranked its faces and endings, and with D3 chose the arrangement, and but for a ferromagnet set the film's thinning and inner displacements and each slab's far face, which DFT holds as they are. r²SCAN+rVV10 in our DFT code (PAW, 480 eV, dipole correction) relaxed up to 6 Å on each side of the interface, and the same atoms of each slab alone, for up to three pairs of endings. The values are those of the pair with the highest work of separation less what its two cuts cost in the potential. Band edges are those of the unstrained bulk crystals in HSE06, plus any spin–orbit shift from r²SCAN in VASP, lined up by the atoms' potentials in each slab's middle, and followed to the interface along any field there.", "check_against_measurements": {"summary": "The valence offsets were compared with published measurements on 103 pairs, whatever face was measured, and the conduction offsets on 40, many of them derived from measured gaps. They were 0.91 and 0.93 eV off (root mean square). Half of the valence offsets were within 0.38 eV, but 19 missed by over 1 eV, and the worst by 3.9 eV. Sorted afterwards, those with a face that is said to be made neutral by a partly filled plane, or with a warning of a field, did no better than predicting no change, and those with a gap of over 6 eV were about 1.2 eV off. The work and the dipole are unchecked. About a fifth of the library was added after this comparison: most of its magnets, ordered alloys and semimetals, every crystal of over 24 atoms, and those with Pr, Nd or a noble gas.", "properties": {"valence offset": {"bar": "missed, with a mean error in a change of 0.92 eV, against a bar of 0.35 and 1.76 for predicting no change", "least_change_taken_as_resolved": "0.95 eV"}, "conduction offset": {"bar": "missed, with a mean error in a change of 0.70 eV, against a bar of 0.35 and 1.42 for predicting no change", "least_change_taken_as_resolved": "0.95 eV"}}}, "warnings": ["Nothing tests whether the two crystals would react, or whether this interface could be grown. Other faces, endings or oxygen contents can give very different values."], "caution": "Some of these results are doubtful; see the notes after them.", "substrate": {"formula": "Ag2ZnSiS4", "space_group": "Pc", "lattice_lengths_A": [6.402, 6.529, 10.095], "face": "(010)", "cells_in_the_ending": 1, "outer_planes_before_relaxing": "AgZnS₂, SiS at 1.0 Å, AgS at 1.3 Å", "hse06_gap_eV": 2.98, "spin_orbit_coupling_included": true, "bare_ionisation_energy_eV": 6.68, "bare_electron_affinity_eV": 3.7}, "film": {"formula": "WS2", "space_group": "P6_3/mmc", "lattice_lengths_A": [3.167, 3.167, 12.419], "face": "(0001)", "cells_in_the_ending": 1, "outer_planes_before_relaxing": "S, W at 1.6 Å", "hse06_gap_eV": 1.5, "spin_orbit_coupling_included": true, "bare_ionisation_energy_eV": 5.34, "bare_electron_affinity_eV": 3.84}, "fit": "12 cells of WS₂(0001) on 2 of Ag₂ZnSiS₄(010), with [11-20] along [100], in 100.6 Å² and 240 atoms; the film is strained by +1.1% and −4.5% in the plane and +1.5% along its normal", "values": {"valence_offset_eV": 1.05, "conduction_offset_eV": -0.43, "work_of_separation_J_per_m2": 0.28, "shortest_distance_across_A": 2.76, "interface_dipole_eV": -0.29, "alignment": "straddling (type I), with the lower conduction edge in WS₂ and the higher valence edge in WS₂"}, "standard_errors": {}, "definitions": {"valence_offset_eV": "The film's valence edge less the substrate's.", "conduction_offset_eV": "The film's conduction edge less the substrate's.", "work_of_separation_J_per_m2": "The energy to part the interface into two relaxed slabs, with the film still strained.", "shortest_distance_across_A": "The shortest distance between an atom of the substrate and one of the film.", "interface_dipole_eV": "How far joining raises the film's levels against the substrate's, from where a common vacuum level puts them."}, "search": ["the learned potential PET-MAD, with D3's dispersion, relaxed 32 placings, and has a work of separation of 0.33 J/m² for this one", "Ag₂ZnSiS₄ ends, before relaxing and in one cell of its face, in AgZnS₂, SiS at 1.0 Å, AgS at 1.3 Å", "WS₂ ends, before relaxing and in one cell of its face, in S, W at 1.6 Å"], "other_endings": [], "bonding": "shortest distance across 2.76 Å (S–Ag, the film's atom first); contacts within 1.17 times their covalent radii and 0.7 Å of both atoms' shortest: S–Ag 1.0 per nm² at 2.76 Å", "structure": {"cell_A": [[6.402, 0.0, 0.0], [-0.13, 15.715, 0.0], [0.0, 0.0, 56.0]], "symbols": "S Ag S Zn S Si Ag S S Ag Si S Zn S Ag S S Ag S Zn S Si Ag S S Ag Si S Zn S Ag S S Ag S Zn S Si Ag S S Ag Si S Zn S Ag S S Ag S Zn S Si Ag S S Ag Si S Zn S Ag S S Ag S Zn S Si Ag S S Ag Si S Zn S Ag S S Ag S Zn S Si Ag S S Ag Si S Zn S Ag S S W S S W S S W S S W S S W S S W S S W S S W S S W S S W S S W S S W S S W S S W S S W S S W S S W S S W S S W S S W S S W S S W S S W S S W S S W S S W S S W S S W S S W S S W S S W S S W S S W S S W S S W S S W S S W S S W S S W S S W S S W S S W S S W S S W S S W S S W S S W S S W S", "substrate_atoms": 96, "positions_from_the_learned_potential_A": [[3.69, 6.22, 6.79], [5.93, 5.83, 7.67], [4.04, 1.84, 7.12], [6.16, 1.88, 7.86], [1.08, 0.06, 7.72], [3.24, 0.03, 7.93], [3.35, 4.12, 8.15], [0.75, 3.83, 8.49], [3.79, 7.84, 10.02], [-0.06, 7.83, 10.07], [0.01, 3.99, 10.5], [4.28, 4.07, 10.57], [3.19, 5.99, 11.27], [0.85, 5.76, 11.32], [3.09, 1.98, 11.33], [0.6, 2.17, 11.47], [3.78, 6.13, 13.54], [6.26, 5.9, 13.68], [4.05, 1.79, 13.7], [6.38, 2.03, 13.72], [1.09, 0.14, 14.47], [3.22, 0.04, 14.57], [3.17, 3.93, 14.77], [0.65, 3.87, 14.94], [3.82, 7.8, 16.59], [-0.06, 7.86, 16.77], [-0.02, 3.97, 16.97], [4.26, 4.07, 17.07], [3.14, 5.96, 17.82], [0.82, 5.72, 17.84], [3.09, 1.98, 17.86], [0.61, 2.2, 17.99], [3.74, 6.15, 20.08], [6.22, 6.05, 20.16], [4.06, 1.84, 20.24], [-0.0, 2.1, 20.25], [1.07, 0.2, 21.0], [3.19, 0.11, 21.11], [3.13, 3.94, 21.42], [0.6, 3.99, 21.38], [3.88, 7.76, 23.08], [0.05, 7.89, 23.4], [0.04, 3.93, 23.46], [4.28, 3.93, 23.71], [2.98, 5.77, 23.7], [0.84, 5.69, 24.37], [3.05, 1.92, 24.72], [0.59, 2.21, 24.47], [3.63, 14.08, 6.79], [5.87, 13.69, 7.67], [3.98, 9.7, 7.12], [6.09, 9.74, 7.86], [1.02, 7.92, 7.72], [3.17, 7.89, 7.93], [3.29, 11.98, 8.15], [0.68, 11.69, 8.49], [3.72, 15.7, 10.02], [-0.13, 15.69, 10.07], [-0.06, 11.84, 10.5], [4.21, 11.93, 10.57], [3.13, 13.85, 11.27], [0.79, 13.62, 11.32], [3.02, 9.84, 11.33], [0.53, 10.03, 11.47], [3.71, 13.99, 13.54], [6.2, 13.76, 13.68], [3.99, 9.65, 13.7], [6.31, 9.88, 13.72], [1.03, 8.0, 14.47], [3.15, 7.89, 14.57], [3.1, 11.79, 14.77], [0.58, 11.73, 14.94], [3.75, 15.66, 16.59], [-0.13, 15.72, 16.77], [-0.08, 11.82, 16.97], [4.19, 11.93, 17.07], [3.08, 13.81, 17.82], [0.76, 13.58, 17.84], [3.03, 9.83, 17.86], [0.54, 10.06, 17.99], [3.64, 14.0, 20.12], [6.12, 13.9, 20.15], [3.99, 9.72, 20.25], [-0.07, 9.95, 20.24], [1.03, 8.07, 21.01], [3.15, 7.95, 21.06], [3.03, 11.8, 21.48], [0.48, 11.84, 21.42], [3.7, 15.69, 23.15], [6.38, 0.04, 23.35], [6.27, 11.81, 23.48], [4.13, 11.87, 23.82], [2.81, 13.7, 23.71], [0.67, 13.58, 24.38], [2.72, 9.77, 23.96], [0.39, 10.1, 24.55], [3.17, 3.19, 49.21], [1.58, 2.33, 47.63], [3.17, 3.19, 46.05], [1.58, 2.38, 43.0], [3.18, 3.24, 41.42], [1.58, 2.38, 39.84], [3.18, 3.25, 36.69], [1.58, 2.39, 35.11], [3.18, 3.24, 33.53], [1.58, 4.02, 30.52], [3.17, 4.87, 28.94], [1.58, 4.01, 27.37], [1.59, 0.57, 49.21], [6.27, 15.43, 47.63], [1.59, 0.57, 46.05], [-0.12, 15.48, 43.0], [1.6, 0.62, 41.42], [-0.12, 15.48, 39.84], [1.6, 0.63, 36.69], [-0.12, 15.48, 35.11], [1.6, 0.63, 33.53], [-0.0, 1.41, 30.54], [1.59, 2.25, 28.95], [-0.0, 1.37, 27.39], [6.37, 3.19, 49.21], [4.78, 2.33, 47.63], [6.37, 3.19, 46.05], [4.79, 2.38, 43.0], [-0.02, 3.24, 41.42], [4.78, 2.38, 39.84], [-0.02, 3.25, 36.69], [4.78, 2.39, 35.11], [-0.02, 3.24, 33.53], [4.78, 4.02, 30.52], [-0.03, 4.87, 28.95], [4.79, 4.01, 27.36], [4.79, 0.57, 49.21], [3.07, 15.43, 47.63], [4.8, 0.57, 46.05], [3.08, 15.48, 43.0], [4.8, 0.62, 41.42], [3.08, 15.48, 39.84], [4.8, 0.63, 36.69], [3.08, 15.48, 35.11], [4.8, 0.63, 33.53], [3.2, 1.41, 30.52], [4.8, 2.26, 28.95], [3.2, 1.39, 27.34], [3.08, 13.67, 49.21], [1.49, 12.81, 47.63], [3.09, 13.66, 46.05], [1.5, 12.86, 43.0], [3.09, 13.72, 41.42], [1.5, 12.86, 39.84], [3.09, 13.72, 36.69], [1.5, 12.87, 35.11], [3.09, 13.72, 33.53], [1.5, 14.5, 30.54], [3.09, 15.35, 28.96], [1.5, 14.5, 27.39], [1.51, 11.05, 49.21], [6.31, 10.19, 47.63], [1.51, 11.04, 46.05], [-0.08, 10.24, 43.0], [1.51, 11.1, 41.42], [-0.08, 10.24, 39.84], [1.51, 11.1, 36.69], [-0.08, 10.25, 35.11], [1.51, 11.1, 33.53], [-0.1, 11.87, 30.54], [1.5, 12.73, 28.97], [-0.1, 11.88, 27.39], [6.29, 13.67, 49.21], [4.69, 12.81, 47.63], [6.29, 13.66, 46.05], [4.7, 12.86, 43.0], [-0.11, 13.72, 41.42], [4.7, 12.86, 39.84], [-0.11, 13.72, 36.69], [4.7, 12.87, 35.11], [-0.11, 13.72, 33.53], [4.68, 14.5, 30.55], [-0.12, 15.34, 28.98], [4.7, 14.49, 27.38], [4.71, 11.05, 49.21], [3.11, 10.19, 47.63], [4.71, 11.04, 46.05], [3.12, 10.24, 43.0], [4.71, 11.1, 41.42], [3.12, 10.24, 39.84], [4.71, 11.1, 36.69], [3.12, 10.25, 35.11], [4.71, 11.1, 33.53], [3.11, 11.88, 30.54], [4.7, 12.73, 28.96], [3.1, 11.87, 27.38], [3.13, 8.43, 49.21], [1.53, 7.57, 47.63], [3.13, 8.43, 46.05], [1.54, 7.62, 43.0], [3.14, 8.48, 41.42], [1.54, 7.62, 39.84], [3.14, 8.48, 36.69], [1.54, 7.63, 35.11], [3.14, 8.48, 33.53], [1.53, 9.25, 30.54], [3.13, 10.11, 28.97], [1.54, 9.25, 27.39], [1.55, 5.81, 49.21], [6.36, 4.95, 47.63], [1.55, 5.81, 46.05], [-0.04, 5.0, 43.0], [1.56, 5.86, 41.42], [-0.04, 5.0, 39.84], [1.56, 5.86, 36.69], [-0.04, 5.01, 35.11], [1.56, 5.86, 33.53], [-0.05, 6.63, 30.53], [1.55, 7.49, 28.96], [-0.05, 6.65, 27.38], [6.33, 8.43, 49.21], [4.74, 7.57, 47.63], [6.33, 8.43, 46.05], [4.74, 7.62, 43.0], [-0.06, 8.48, 41.42], [4.74, 7.62, 39.84], [-0.07, 8.48, 36.69], [4.74, 7.63, 35.11], [-0.07, 8.48, 33.53], [4.73, 9.25, 30.54], [-0.08, 10.11, 28.96], [4.73, 9.26, 27.37], [4.75, 5.81, 49.21], [3.16, 4.95, 47.63], [4.75, 5.81, 46.05], [3.16, 5.0, 43.0], [4.76, 5.86, 41.42], [3.16, 5.0, 39.84], [4.76, 5.86, 36.69], [3.16, 5.01, 35.11], [4.76, 5.86, 33.53], [3.15, 6.63, 30.53], [4.74, 7.49, 28.96], [3.15, 6.64, 27.36]], "relaxed_positions_A": [[3.69, 6.22, 6.79], [5.93, 5.83, 7.67], [4.04, 1.84, 7.12], [6.16, 1.88, 7.86], [1.08, 0.06, 7.72], [3.24, 0.03, 7.93], [3.35, 4.12, 8.15], [0.75, 3.83, 8.49], [3.79, 7.84, 10.02], [-0.06, 7.83, 10.07], [0.01, 3.99, 10.5], [4.28, 4.07, 10.57], [3.19, 5.99, 11.27], [0.85, 5.76, 11.32], [3.09, 1.98, 11.33], [0.6, 2.17, 11.47], [3.78, 6.13, 13.54], [6.26, 5.9, 13.68], [4.05, 1.79, 13.7], [6.38, 2.03, 13.72], [1.09, 0.14, 14.47], [3.22, 0.04, 14.57], [3.17, 3.93, 14.77], [0.65, 3.87, 14.94], [3.82, 7.8, 16.59], [-0.06, 7.86, 16.77], [-0.02, 3.97, 16.97], [4.26, 4.07, 17.07], [3.14, 5.96, 17.82], [0.82, 5.72, 17.84], [3.09, 1.98, 17.86], [0.61, 2.2, 17.99], [3.75, 6.15, 20.07], [6.22, 6.04, 20.17], [4.05, 1.85, 20.24], [-0.02, 2.09, 20.25], [1.07, 0.2, 21.0], [3.19, 0.11, 21.1], [3.15, 3.94, 21.42], [0.62, 3.98, 21.38], [3.86, 7.76, 23.09], [0.02, 7.85, 23.37], [0.06, 3.92, 23.46], [4.29, 3.92, 23.7], [2.98, 5.75, 23.66], [0.85, 5.68, 24.37], [3.05, 1.93, 24.68], [0.59, 2.19, 24.47], [3.63, 14.08, 6.79], [5.87, 13.69, 7.67], [3.98, 9.7, 7.12], [6.09, 9.74, 7.86], [1.02, 7.92, 7.72], [3.17, 7.89, 7.93], [3.29, 11.98, 8.15], [0.68, 11.69, 8.49], [3.72, 15.7, 10.02], [-0.13, 15.69, 10.07], [-0.06, 11.84, 10.5], [4.21, 11.93, 10.57], [3.13, 13.85, 11.27], [0.79, 13.62, 11.32], [3.02, 9.84, 11.33], [0.53, 10.03, 11.47], [3.71, 13.99, 13.54], [6.2, 13.76, 13.68], [3.99, 9.65, 13.7], [6.31, 9.88, 13.72], [1.03, 8.0, 14.47], [3.15, 7.89, 14.57], [3.1, 11.79, 14.77], [0.58, 11.73, 14.94], [3.75, 15.66, 16.59], [-0.13, 15.72, 16.77], [-0.08, 11.82, 16.97], [4.19, 11.93, 17.07], [3.08, 13.81, 17.82], [0.76, 13.58, 17.84], [3.03, 9.83, 17.86], [0.54, 10.06, 17.99], [3.65, 14.01, 20.11], [6.13, 13.89, 20.16], [3.98, 9.72, 20.24], [-0.08, 9.94, 20.24], [1.03, 8.06, 21.0], [3.15, 7.94, 21.06], [3.05, 11.8, 21.45], [0.51, 11.82, 21.41], [3.71, 15.68, 23.15], [6.38, 0.01, 23.35], [6.29, 11.79, 23.47], [4.14, 11.86, 23.79], [2.81, 13.67, 23.67], [0.68, 13.56, 24.37], [2.74, 9.8, 23.97], [0.39, 10.07, 24.52], [3.16, 3.23, 49.44], [1.57, 2.37, 47.86], [3.16, 3.22, 46.28], [1.57, 2.42, 43.23], [3.17, 3.27, 41.65], [1.57, 2.42, 40.07], [3.17, 3.28, 36.93], [1.57, 2.42, 35.35], [3.17, 3.28, 33.77], [1.58, 4.01, 30.56], [3.18, 4.86, 28.98], [1.58, 4.01, 27.4], [1.58, 0.61, 49.44], [6.26, 15.46, 47.86], [1.58, 0.6, 46.28], [-0.14, 15.51, 43.23], [1.59, 0.65, 41.65], [-0.14, 15.51, 40.07], [1.59, 0.66, 36.93], [-0.14, 15.52, 35.35], [1.59, 0.66, 33.77], [-0.0, 1.4, 30.58], [1.59, 2.25, 28.98], [-0.01, 1.37, 27.43], [6.36, 3.23, 49.44], [4.77, 2.37, 47.86], [6.36, 3.22, 46.28], [4.77, 2.42, 43.23], [-0.03, 3.27, 41.65], [4.77, 2.42, 40.07], [-0.03, 3.28, 36.93], [4.77, 2.42, 35.35], [-0.03, 3.28, 33.77], [4.78, 4.01, 30.56], [-0.02, 4.87, 28.98], [4.79, 4.01, 27.39], [4.78, 0.61, 49.44], [3.06, 15.46, 47.86], [4.78, 0.6, 46.28], [3.07, 15.51, 43.23], [4.79, 0.65, 41.65], [3.07, 15.51, 40.07], [4.79, 0.66, 36.93], [3.07, 15.52, 35.35], [4.79, 0.66, 33.77], [3.2, 1.4, 30.56], [4.8, 2.25, 28.98], [3.2, 1.4, 27.39], [3.07, 13.7, 49.44], [1.48, 12.85, 47.86], [3.08, 13.7, 46.28], [1.49, 12.89, 43.23], [3.08, 13.75, 41.65], [1.49, 12.9, 40.07], [3.08, 13.76, 36.93], [1.49, 12.9, 35.35], [3.08, 13.76, 33.77], [1.5, 14.49, 30.58], [3.09, 15.34, 28.99], [1.5, 14.5, 27.42], [1.5, 11.08, 49.44], [6.3, 10.23, 47.86], [1.5, 11.08, 46.28], [-0.09, 10.27, 43.23], [1.5, 11.13, 41.65], [-0.09, 10.28, 40.07], [1.5, 11.14, 36.93], [-0.09, 10.28, 35.35], [1.5, 11.14, 33.77], [-0.09, 11.87, 30.58], [1.51, 12.72, 28.99], [-0.09, 11.87, 27.42], [6.27, 13.7, 49.44], [4.68, 12.85, 47.86], [6.28, 13.7, 46.28], [4.69, 12.89, 43.23], [-0.12, 13.75, 41.65], [4.69, 12.9, 40.07], [-0.12, 13.76, 36.93], [4.69, 12.9, 35.35], [-0.12, 13.76, 33.77], [4.69, 14.49, 30.58], [-0.11, 15.34, 29.01], [4.7, 14.48, 27.41], [4.7, 11.08, 49.44], [3.1, 10.23, 47.86], [4.7, 11.08, 46.28], [3.11, 10.27, 43.23], [4.7, 11.13, 41.65], [3.11, 10.28, 40.07], [4.7, 11.14, 36.93], [3.11, 10.28, 35.35], [4.7, 11.14, 33.77], [3.11, 11.87, 30.58], [4.71, 12.72, 28.99], [3.11, 11.87, 27.41], [3.12, 8.47, 49.44], [1.52, 7.61, 47.86], [3.12, 8.46, 46.28], [1.53, 7.66, 43.23], [3.13, 8.51, 41.65], [1.53, 7.66, 40.07], [3.13, 8.52, 36.93], [1.53, 7.66, 35.35], [3.13, 8.52, 33.77], [1.53, 9.25, 30.58], [3.13, 10.1, 29.0], [1.54, 9.24, 27.42], [1.54, 5.85, 49.44], [6.35, 4.99, 47.86], [1.54, 5.84, 46.28], [-0.05, 5.04, 43.23], [1.55, 5.89, 41.65], [-0.05, 5.04, 40.07], [1.55, 5.9, 36.93], [-0.05, 5.04, 35.35], [1.55, 5.9, 33.77], [-0.05, 6.63, 30.57], [1.55, 7.48, 29.0], [-0.05, 6.65, 27.42], [6.32, 8.47, 49.44], [4.73, 7.61, 47.86], [6.32, 8.46, 46.28], [4.73, 7.66, 43.23], [-0.08, 8.51, 41.65], [4.73, 7.66, 40.07], [-0.08, 8.52, 36.93], [4.73, 7.66, 35.35], [-0.08, 8.52, 33.77], [4.74, 9.25, 30.58], [-0.07, 10.1, 28.99], [4.73, 9.25, 27.4], [4.74, 5.85, 49.44], [3.15, 4.99, 47.86], [4.74, 5.84, 46.28], [3.15, 5.04, 43.23], [4.75, 5.89, 41.65], [3.15, 5.04, 40.07], [4.75, 5.9, 36.93], [3.15, 5.04, 35.35], [4.75, 5.9, 33.77], [3.16, 6.62, 30.57], [4.75, 7.49, 28.99], [3.16, 6.63, 27.4]], "largest_force_eV_per_A": 0.018}, "notes_on_the_results": {"warnings": ["The interface has rearranged, moving an atom of S in WS₂ by 1.6 Å. The work includes that, and another search could end elsewhere."]}, "run_times": ["structure search with the learned potential PET-MAD and D3 (240 atoms): 274 s on 16 vCPUs (AMD EPYC).", "r²SCAN+rVV10 potentials and edges of a bulk crystal in our DFT code, 2 runs (6 to 16 atoms): 7 to 14 s each on 16 vCPUs (AMD EPYC).", "HSE06 band edges of a bulk crystal in our DFT code, 2 runs (6 to 16 atoms): 9 to 10 s each on 16 vCPUs (AMD EPYC).", "r²SCAN+rVV10 relaxation of a slab in our DFT code (240 atoms): 713 s on 60 vCPUs (AMD EPYC).", "r²SCAN+rVV10 single point of a slab in our DFT code (240 atoms): 294 s on 60 vCPUs (AMD EPYC).", "r²SCAN+rVV10 relaxation of a slab in our DFT code, 2 runs (96 to 144 atoms): 123 to 306 s each on 16 vCPUs (AMD EPYC).", "r²SCAN+rVV10 single point of a slab in our DFT code, 2 runs (96 to 144 atoms): 100 to 141 s each on 16 vCPUs (AMD EPYC, Intel Xeon)."]}